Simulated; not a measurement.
{"formula": "Ni4Au2Ge7", "space_group": "C2/m", "property": "orbital make-up of the electronic states", "method": {"name": "r²SCAN, with Löwdin's projections of the states", "program": "our DFT code", "known_error": "In our tests on 61 crystals, our DFT code and VASP agreed within 0.05 eV on a centre and 1 point on a share nine times in ten, but another choice of orbitals often changes a share by 10 to 60% of itself, and typically moves a centre by 0.1 eV, or by 0.3 for an early metal's d and 0.7 for a metal's p."}, "notes": ["Our DFT code projects the states on free atoms' orbitals, made orthogonal by Löwdin's method, and our own script averages over energy, so counts and shares are approximate.", "A shell's centre is the mean energy of the middle 80% of its filled states, over all its element's atoms, and its marks are the means around their 10% and 90% points. Its count includes its share of the bonds, so a formally empty shell has one too.", "Energies are from the Fermi level, and states are counted down to −12 eV, or −17 for Ge 4s and Ge 4p. A shell may have gaps between its marks, so its centre is a mean and needn't be a level. Weight in a distant band can pull a mark far out, and the centre too.", "Densities of states are of both spins, and are converged to about 5%, except beside narrow peaks and in dips. Those at the Fermi level are averaged over about 0.1 eV, so beside a steep edge they take in its tail.", "The rest of the states lies in shells that aren't named, such as most elements' outer s, or in no orbital, as between the atoms. Most metals' empty p shells aren't projected on, so their neighbours' counts and shares take in part of that weight.", "These states are calculated without spin–orbit coupling, which would split Au 5d."], "values": {"filled_shells": {"Ni 3d": {"electrons_per_atom": 8.9, "centre_eV": -2.57, "lower_mark_eV": -4.4, "upper_mark_eV": -1.3}, "Au 5d": {"electrons_per_atom": 9.6, "centre_eV": -5.05, "lower_mark_eV": -6.3, "upper_mark_eV": -3.1}, "Ge 4s": {"electrons_per_atom": 1.5, "centre_eV": -8.98, "lower_mark_eV": -11.9, "upper_mark_eV": -3.0}, "Ge 4p": {"electrons_per_atom": 2.8, "centre_eV": -4.23, "lower_mark_eV": -8.9, "upper_mark_eV": -1.0}}, "states_at_the_fermi_level_per_eV_per_atom": 0.29, "mean_states_per_eV_per_atom_in_ranges_from_the_fermi_level": {"−1.5 to 0 eV": 0.44, "−0.3 to 0 eV": 0.3, "0 to 0.3 eV": 0.28, "0 to 1.5 eV": 0.35}, "shares_at_the_fermi_level_percent": {"Ge 4p": 40, "Ni 3d": 36, "Ge 4s": 12, "Au 5d": 5, "the rest": 8}, "states_at_the_fermi_level_per_eV_per_atom_of_its_element": {"Ni 3d": 0.33, "Au 5d": 0.084, "Ge 4s": 0.064, "Ge 4p": 0.21}}, "structure": {"cell": {"a": 13.455, "b": 3.88, "c": 8.333, "beta": 111.16}, "sites": [["Ni", "4i", 0.1582, 0, 0.5934], ["Ni", "4i", 0.4995, 0, 0.1635], ["Au", "4i", 0.3149, 0, 0.8962], ["Ge", "2a", 0, 0, 0], ["Ge", "4i", 0.0025, 0, 0.3379], ["Ge", "4i", 0.335, 0, 0.2226], ["Ge", "4i", 0.3359, 0, 0.5793]], "relaxed_in": "r²SCAN", "starting_structure": "a guess, made by putting other elements into another crystal's structure, and relaxing or resizing it with learned potentials"}, "ground_state": {"method": "r²SCAN", "program": "our DFT code", "energy_above_hull_meV_per_atom": 32, "magnetic_order": "none"}, "notes_on_the_results": {"notes": ["Within 1.5 eV of the Fermi level the density of states, per eV and atom and averaged over about 0.1 eV, is highest (0.69) at the lower end of that range. Within 1.5 eV of the Fermi level it is lowest (0.28) at +0.15 eV."]}, "run_times": {"this_property": ["Our DFT code, r²SCAN single point with density of states (13 atoms, 500 k-points, 2,916-point k-mesh for the density of states): 1.8 min on 16 vCPUs (AMD EPYC)."]}}